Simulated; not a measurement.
{"formula": "BiMgO(PO4)", "space_group": "P2_1/c", "property": "lattice thermal conductivity", "of": {"temperature_K": 300}, "method": {"name": "the phonons' Boltzmann equation with three-phonon, four-phonon and isotope scattering, and wave-like tunnelling between branches, on forces from r²SCAN", "program": "The DFT code, phono3py 4.13 and FourPhonon 1.3, with our own scripts for the force constants", "known_error": "In our test of r²SCAN near 300 K on 44 crystals that are bonded in three dimensions, it lay typically 13% above single crystals' measured values and 50% above polycrystals', and one in ten was off by a factor of 2."}, "notes": ["The crystal is taken as perfectly ordered, and any mixing of its elements on one kind of site, as in a solid solution, would usually lower the conductivity, and greatly if their masses differ widely.", "The conductivity is a mean over directions, for the perfect lattice as it is at 0 K, whether or not that survives to this temperature.", "The force constants were fitted to the forces in 70 randomly displaced supercells, with Born charges found by perturbation theory with r²SCAN.", "The strongest bonds set the cubic forces' share, which says little of a loosely held atom.", "The carriers' medians are weighted by the heat that each mode carries, and that of the free path needn't be the product of the other two. These medians follow whichever modes still carry the heat, so more scattering can raise them.", "Branches are counted from the lowest at each wavevector.", "The phonons' mesh has 135 wavevectors, and a listed mode's share of the heat is that of all its equivalent wavevectors together. The modes nearest Γ also stand for the longer waves that the mesh misses, so their shares, and those of the lowest frequencies, depend on the mesh.", "Tunnelling between branches is in the conductivity, and is left out of the shares of the heat and of the medians.", "Wavevectors q are in the reciprocal axes of the conventional cell.", "The vibrations are calculated without spin–orbit coupling, which can shift them with such heavy atoms.", "The remaining notes are on the crystal's structure and ground state.", "With spin–orbit coupling a gap in r²SCAN is usually too narrow, so it needn't be nearer the real one than the gap without."], "caution": "Some of these results are doubtful; see the notes after them.", "structure": {"cell": {"a": 5.245, "b": 11.228, "c": 7.515, "beta": 113.67}, "sites": [["Bi", "4e", 0.0754, 0.0977, 0.1897], ["Mg", "4e", 0.4426, 0.084, 0.8141], ["P", "4e", 0.199, 0.6515, 0.9781], ["O", "4e", 0.1185, 0.1711, 0.6142], ["O", "4e", 0.2389, 0.025, 0.9846], ["O", "4e", 0.28, 0.5793, 0.1669], ["O", "4e", 0.2958, 0.5827, 0.838], ["O", "4e", 0.3304, 0.7233, 0.5178]], "relaxed_in": "r²SCAN", "starting_structure": "a guess, made by putting other elements into another crystal's structure, and relaxing or resizing it with learned potentials"}, "values": {"conductivity_W_per_m_K": 2.7, "conductivity_by_axis_W_per_m_K": {"a": 2.8, "b": 2.5, "c": 2.8}, "principal_conductivities_W_per_m_K": [2.5, 2.6, 2.9], "isotopically_pure_conductivity_W_per_m_K": 2.7, "conductivity_in_100_nm_grains_W_per_m_K": 1.9, "conductivity_by_axis_within_one_100_nm_grain_W_per_m_K": {"a": 1.9, "b": 1.9, "c": 2.0}, "frequency_below_which_heat_is_carried_in_100_nm_grains_cm-1": {"50%": 52, "90%": 253}, "percent_of_heat_by_the_lowest_three_branches_in_100_nm_grains": 62, "lattice_thermal_diffusivity_mm2_per_s": 1.2, "isochoric_heat_capacity_MJ_per_m3_K": 2.29, "heat_carriers": {"median_free_path_nm": 43, "median_speed_km_per_s": 2.7, "median_lifetime_ps": 14, "percent_of_heat_capacity_that_carries_half_the_heat": 0.44}, "frequency_below_which_heat_is_carried_cm-1": {"50%": 44, "90%": 183}, "percent_of_heat_by_frequency_cm-1": {"0 to 50": 59, "50 to 100": 26, "100 to 150": 3, "150 to 200": 4, "200 to 250": 2, "250 to 300": 1, "300 to 350": 1, "350 to 400": 1, "over 400": 4}, "percent_of_heat_by_branch": {"1": 30, "2": 24, "3": 19, "4": 5, "5": 5, "6": 0, "7 to 96": 17}, "modes_that_carry_the_most_heat": [{"branch": 3, "at": "q = (1/9, 0, 0)", "equivalent_wavevectors": 2, "frequency_cm-1": 39, "speed_km_per_s": 4.7, "lifetime_ps": 39, "percent_of_heat": 8.2}, {"branch": 3, "at": "q = (0, 0, 1/5)", "equivalent_wavevectors": 2, "frequency_cm-1": 48, "speed_km_per_s": 4.3, "lifetime_ps": 24, "percent_of_heat": 5.3}, {"branch": 1, "at": "q = (0, 1/3, 0)", "equivalent_wavevectors": 2, "frequency_cm-1": 24, "speed_km_per_s": 2.3, "lifetime_ps": 62, "percent_of_heat": 4.8}, {"branch": 1, "at": "q = (1/9, 0, −1/5)", "equivalent_wavevectors": 2, "frequency_cm-1": 26, "speed_km_per_s": 2.7, "lifetime_ps": 50, "percent_of_heat": 4.2}, {"branch": 1, "at": "q = (1/9, 1/3, 0)", "equivalent_wavevectors": 4, "frequency_cm-1": 35, "speed_km_per_s": 2.7, "lifetime_ps": 22, "percent_of_heat": 3.7}, {"branch": 2, "at": "q = (1/9, 1/3, 0)", "equivalent_wavevectors": 4, "frequency_cm-1": 40, "speed_km_per_s": 2.9, "lifetime_ps": 18, "percent_of_heat": 3.2}, {"branch": 4, "at": "q = (0, 1/3, 0)", "equivalent_wavevectors": 2, "frequency_cm-1": 56, "speed_km_per_s": 4.8, "lifetime_ps": 8.7, "percent_of_heat": 3.0}, {"branch": 2, "at": "q = (1/9, 0, −1/5)", "equivalent_wavevectors": 2, "frequency_cm-1": 27, "speed_km_per_s": 2.7, "lifetime_ps": 33, "percent_of_heat": 2.8}], "heat_capacity_weighted_anharmonic_linewidth_percent_of_frequency": 2.7, "cubic_forces_at_classical_thermal_displacements_percent_of_harmonic": 13, "four_phonon_percent_of_heat_carrying_phonons_scattering": 7, "tunnelling_percent_of_conductivity": 14}, "ground_state": {"method": "r²SCAN", "program": "dft", "energy_above_hull_meV_per_atom": 0, "magnetic_order": "none"}, "notes_on_the_results": {"notes": ["The direction of the lowest principal value lies along b.", "The conductivity would be 7% higher without four-phonon scattering, and unchanged in the relaxation-time approximation.", "Our own correction for the longest sound waves, which phono3py's mesh samples poorly, gives 20% of the conductivity.", "The grains' walls are taken to scatter every phonon. The conductivity in grains includes 0.38 W/(m K) of tunnelling, which was calculated again with the walls' scattering added to the modes' widths. The values by axis within one grain include tunnelling.", "Tunnelling isn't calculated again for the mean values without four-phonon scattering and with one isotope of each element, but is held at 0.38 W/(m K).", "By the fitted force constants, the lowest optical mode at Γ is 50 cm⁻¹, with 77% of its kinetic energy on Bi and 13% on O; and the lowest mode of the waves that double the cell, at q = (0, 1/2, 0), is 34 cm⁻¹, with 67% of its kinetic energy on Bi and 19% on O. Under 40 cm⁻¹ the fit can be off by tens of cm⁻¹, and can hide a weak instability. A mode can be low because its atoms are heavy, so these shares needn't show which atom is held most loosely.", "A separate calculation of its harmonic spectrum, by frozen waves, found no imaginary mode at its own wavevectors.", "The remaining notes are on the crystal's structure and ground state.", "Without spin–orbit coupling, a wide gap in r²SCAN of an oxide of Bi is typically within about 10% of the measured edge of absorption."]}, "run_times": {"this_property": ["Drawing of randomly displaced supercells: 3 s on 4 vCPUs (AMD EPYC).", "r²SCAN single point, 72 runs: from 6 s (128 atoms, 2 k-points) to 69 s (160 atoms, 6 k-points) on 16 vCPUs, summing to 33 min.", "r²SCAN single point, 2 runs (96 atoms, 2 k-points): 30 to 31 s each on 4 vCPUs (Intel Xeon).", "r²SCAN DFPT permittivity and Born charges with their ground state (32 atoms, 24 k-points, further k-points of its own for the field's response): 42 s on 16 vCPUs (Intel Xeon).", "phono3py and FourPhonon, phonon Boltzmann transport with three-phonon scattering and randomly sampled four-phonon processes, after a fit of force constants to given forces (32 atoms, 135 three-phonon q-points): 11 min on 16 vCPUs (AMD EPYC).", "Together these used 12 vCPU-hours."]}}